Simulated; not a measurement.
{"formula": "Ba4RhTi3O12", "space_group": "P3m1", "property": "orbital make-up of the electronic states", "method": {"name": "r²SCAN, with Löwdin's projections of the states", "program": "our DFT code", "known_error": "In our tests on 61 crystals, our DFT code and VASP agreed within 0.05 eV on a centre and 1 point on a share nine times in ten, but another choice of orbitals often changes a share by 10 to 60% of itself, and typically moves a centre by 0.1 eV, or by 0.3 for an early metal's d and 0.7 for a metal's p."}, "notes": ["Our DFT code projects the states on free atoms' orbitals, made orthogonal by Löwdin's method, and our own script averages over energy, so counts and shares are approximate.", "A shell's centre is the mean energy of the middle 80% of its filled states, over all its element's atoms, and its marks are the means around their 10% and 90% points. Its count includes its share of the bonds, so a formally empty shell has one too.", "What a shell has below the lowest energy that is counted, as in the 2s bands of N, O and F, is left out, so its count can be short.", "Energies are from the Fermi level, and states are counted down to −12 eV, or −17 for Ba 5p. A shell may have gaps between its marks, so its centre is a mean and needn't be a level. Weight in a distant band can pull a mark far out, and the centre too.", "Densities of states are of both spins, and are converged to about 5%, except beside narrow peaks and in dips. Those at the Fermi level are averaged over about 0.1 eV, so beside a steep edge they take in its tail.", "The rest of the states lies in shells that aren't named, such as most elements' outer s, or in no orbital, as between the atoms. Most metals' empty p shells aren't projected on, so their neighbours' counts and shares take in part of that weight.", "The empty d shell of Ba is projected on for the shares, and not for the counts.", "The d shell of Ba is wide enough to take in part of the neighbours' states, so its weight at the Fermi level can be too high.", "These states are calculated without spin–orbit coupling, which would split Ba 5p.", "The remaining notes are on the crystal's structure and ground state.", "Without a U, r²SCAN can turn an insulating oxide or halide with moments into a metal.", "r²SCAN can give a metal moments that are too large, or that the real one lacks, and can choose the wrong order."], "caution": "The crystal's structure or ground state is in some doubt; see the notes after the results.", "structure": {"cell": {"a": 5.723, "c": 28.063}, "sites": [["Ba", "1a", 0, 0, 0], ["Ba", "1a", 0, 0, 0.1549], ["Ba", "1a", 0, 0, 0.4986], ["Ba", "1a", 0, 0, 0.6541], ["Ba", "1b", "1/3", "2/3", 0.2497], ["Ba", "1b", "1/3", "2/3", 0.4033], ["Ba", "1b", "1/3", "2/3", 0.7477], ["Ba", "1b", "1/3", "2/3", 0.9048], ["Ba", "1c", "2/3", "1/3", 0.0774], ["Ba", "1c", "2/3", "1/3", 0.3251], ["Ba", "1c", "2/3", "1/3", 0.5767], ["Ba", "1c", "2/3", "1/3", 0.8261], ["Rh", "1a", 0, 0, 0.2806], ["Rh", "1a", 0, 0, 0.7791], ["Rh", "1b", "1/3", "2/3", 0.6223], ["Ti", "1a", 0, 0, 0.3734], ["Ti", "1a", 0, 0, 0.8767], ["Ti", "1b", "1/3", "2/3", 0.0313], ["Ti", "1b", "1/3", "2/3", 0.127], ["Ti", "1b", "1/3", "2/3", 0.5265], ["Ti", "1c", "2/3", "1/3", 0.2041], ["Ti", "1c", "2/3", "1/3", 0.45], ["Ti", "1c", "2/3", "1/3", 0.7005], ["Ti", "1c", "2/3", "1/3", 0.9541], ["O", "3d", 0.1504, 0.8496, 0.8246], ["O", "3d", 0.1527, 0.8473, 0.3276], ["O", "3d", 0.1827, 0.8173, 0.5753], ["O", "3d", 0.1838, 0.8162, 0.0742], ["O", "3d", 0.4997, 0.5003, 0.1591], ["O", "3d", 0.5006, 0.4994, 0.4912], ["O", "3d", 0.5027, 0.4973, 0.9896], ["O", "3d", 0.5028, 0.4972, 0.6613], ["O", "3d", 0.8289, 0.1711, 0.2397], ["O", "3d", 0.8312, 0.1688, 0.74], ["O", "3d", 0.8319, 0.1681, 0.4114], ["O", "3d", 0.8335, 0.1665, 0.9091]], "relaxed_in": "r²SCAN", "starting_structure": "a guess, made by putting other elements into another crystal's structure, and relaxing or resizing it with learned potentials"}, "values": {"filled_shells": {"Ba 5p": {"electrons_per_atom": 5.9, "centre_eV": -11.27, "lower_mark_eV": -11.6, "upper_mark_eV": -9.8}, "Rh 4d": {"electrons_per_atom": 7.0, "centre_eV": -3.47, "lower_mark_eV": -5.8, "upper_mark_eV": -0.3}, "Ti 3d": {"electrons_per_atom": 2.0, "centre_eV": -3.89, "lower_mark_eV": -5.2, "upper_mark_eV": -2.2}, "O 2p": {"electrons_per_atom": 5.1, "centre_eV": -3.02, "lower_mark_eV": -5.1, "upper_mark_eV": -1.3}}, "states_at_the_fermi_level_per_eV_per_atom": 0.21, "mean_states_per_eV_per_atom_in_ranges_from_the_fermi_level": {"−1.5 to 0 eV": 0.36, "−0.3 to 0 eV": 0.24, "0 to 0.3 eV": 0.15, "0 to 1.5 eV": 0.033}, "shares_at_the_fermi_level_percent": {"Rh 4d": 50, "O 2p": 43, "Ba 5d": 2, "Ti 3d": 2, "the rest": 2}, "states_at_the_fermi_level_per_eV_per_atom_of_its_element": {"Ba 5d": 0.025, "Rh 4d": 2.1, "Ti 3d": 0.028, "O 2p": 0.15}}, "ground_state": {"method": "r²SCAN", "program": "our DFT code", "energy_above_hull_meV_per_atom": 0, "magnetic_order": "ferromagnetic", "kind_of_order_is_decided_in_this_method": false}, "notes_on_the_results": {"notes": ["Within 1.5 eV of the Fermi level the density of states, per eV and atom and averaged over about 0.1 eV, is highest (0.93) at the lower end of that range. Unaveraged, it is under 0.002, as in a gap or a very light band, from about +0.32 to +1.52 eV.", "The remaining notes are on the crystal's structure and ground state.", "The magnetic order is undecided, since the lowest states are too close to rank with confidence.", "The Rh ions lie on a symmetry axis and, by a rough count from the net moment, may have their d level partly filled. Uniform strains that split it led to no clearly lower state, but no run started from a Jahn–Teller distortion that alternates from ion to ion. So r²SCAN could have missed a gap that needs such a distortion, or an order of the orbitals or charges.", "The ground state's Fermi level lies about 0.3 eV below a gap of about 1.2 eV, with 3 holes between them for every 60 atoms.", "The ground state leaves out spin–orbit coupling, which is strong on Rh, and can change or remove the moments, and with them the order and any gap."]}, "run_times": {"this_property": ["Our DFT code, r²SCAN single point with density of states, 2 runs (60 atoms, 147 k-points, 507-point k-mesh for the density of states, spin-polarised): 29 to 38 min each on 16 vCPUs (Intel Xeon).", "Of these, the runs added for the analysis of the shells (methods run: r²SCAN) used 7.7 vCPU-hours.", "Of these, the runs added for the analysis of the Fermi level (methods run: r²SCAN) used 10 vCPU-hours.", "A calculation may also rest on runs that weren't added for it."]}}